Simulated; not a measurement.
{"material": "P2₁2₁2₁ BaGeO₃(001) on I-42d CuGaTe₂(110)", "family": "junctions of semiconductors and insulators", "design": {"substrate": "CuGaTe2", "film": "BaGeO3", "fit": 1}, "method": "One abrupt interface between two stoichiometric slabs in vacuum, at 0 K, with the film strained to the substrate. Each crystal was relaxed beforehand in r²SCAN+rVV10 in VASP. The learned potential PET-MAD ranked its faces and endings, and with D3 chose the arrangement, and but for a ferromagnet set the film's thinning and inner displacements and each slab's far face, which DFT holds as they are. r²SCAN+rVV10 in our DFT code (PAW, 480 eV, dipole correction) relaxed up to 6 Å on each side of the interface, and the same atoms of each slab alone, for up to three pairs of endings. The values are those of the pair with the highest work of separation less what its two cuts cost in the potential. Band edges are those of the unstrained bulk crystals in HSE06, plus any spin–orbit shift from r²SCAN in VASP, lined up by the atoms' potentials in each slab's middle, and followed to the interface along any field there.", "check_against_measurements": {"summary": "The valence offsets were compared with published measurements on 103 pairs, whatever face was measured, and the conduction offsets on 40, many of them derived from measured gaps. They were 0.91 and 0.93 eV off (root mean square). Half of the valence offsets were within 0.38 eV, but 19 missed by over 1 eV, and the worst by 3.9 eV. Sorted afterwards, those with a face that is said to be made neutral by a partly filled plane, or with a warning of a field, did no better than predicting no change, and those with a gap of over 6 eV were about 1.2 eV off. The work and the dipole are unchecked. About a fifth of the library was added after this comparison: most of its magnets, ordered alloys and semimetals, every crystal of over 24 atoms, and those with Pr, Nd or a noble gas.", "properties": {"valence offset": {"bar": "missed, with a mean error in a change of 0.92 eV, against a bar of 0.35 and 1.76 for predicting no change", "least_change_taken_as_resolved": "0.95 eV"}, "conduction offset": {"bar": "missed, with a mean error in a change of 0.70 eV, against a bar of 0.35 and 1.42 for predicting no change", "least_change_taken_as_resolved": "0.95 eV"}}}, "known_limit": "Our DFT code often warns that a k-mesh, which is shifted off Γ, lacks the crystal's symmetry. For 107 bulk crystals with that warning, the HSE06 gaps were within 0.1 eV of VASP's. Its effect on the slabs is untested.", "warnings": ["Nothing tests whether the two crystals would react, or whether this interface could be grown. Other faces, endings or oxygen contents can give very different values."], "caution": "Some of these results are doubtful; see the notes after them.", "substrate": {"formula": "CuGaTe2", "space_group": "I-42d", "lattice_lengths_A": [6.003, 6.003, 11.971], "face": "(110)", "cells_in_the_ending": 1, "outer_planes_before_relaxing": "CuGaTe₂, CuGaTe₂ at 2.2 Å", "hse06_gap_eV": 1.2, "spin_orbit_coupling_included": true, "bare_ionisation_energy_eV": 4.98, "bare_electron_affinity_eV": 3.78}, "film": {"formula": "BaGeO3", "space_group": "P2_12_12_1", "lattice_lengths_A": [4.594, 5.7, 12.793], "face": "(001)", "cells_in_the_ending": 1, "outer_planes_before_relaxing": "O, Ba at 0.5 Å, GeO at 1.2 Å, O at 1.6 Å", "hse06_gap_eV": 5.51, "spin_orbit_coupling_included": true, "bare_ionisation_energy_eV": 6.64, "bare_electron_affinity_eV": 1.14}, "fit": "4 cells of BaGeO₃(001) on 2 of CuGaTe₂(110), with [1-10] along [1-11], in 101.6 Å² and 208 atoms; the film is strained by +1.4% and −4.3% in the plane and +1.6% along its normal", "values": {"valence_offset_eV": -3.26, "conduction_offset_eV": 1.05, "work_of_separation_J_per_m2": 0.37, "shortest_distance_across_A": 1.93, "interface_dipole_eV": -1.6, "alignment": "straddling (type I), with the lower conduction edge in CuGaTe₂ and the higher valence edge in CuGaTe₂"}, "standard_errors": {}, "definitions": {"valence_offset_eV": "The film's valence edge less the substrate's.", "conduction_offset_eV": "The film's conduction edge less the substrate's.", "work_of_separation_J_per_m2": "The energy to part the interface into two relaxed slabs, with the film still strained.", "shortest_distance_across_A": "The shortest distance between an atom of the substrate and one of the film.", "interface_dipole_eV": "How far joining raises the film's levels against the substrate's, from where a common vacuum level puts them."}, "search": ["the learned potential PET-MAD, with D3's dispersion, relaxed 32 placings, and has a work of separation of 0.40 J/m² for this one", "CuGaTe₂ ends, before relaxing and in one cell of its face, in CuGaTe₂, CuGaTe₂ at 2.2 Å", "BaGeO₃ ends, before relaxing and in one cell of its face, in O, Ba at 0.5 Å, GeO at 1.2 Å, O at 1.6 Å"], "other_endings": [], "bonding": "shortest distance across 1.93 Å (O–Ga, the film's atom first); contacts within 1.17 times their covalent radii and 0.7 Å of both atoms' shortest: O–Ga 1.0 per nm² at 1.93 Å, O–Cu 1.0 per nm² at 2.02 Å, Ba–Te 3.9 per nm² at 3.37–3.86 Å, Ba–Cu 1.0 per nm² at 3.57 Å", "structure": {"cell_A": [[7.338, 0.0, 0.0], [2.484, 13.85, 0.0], [0.0, 0.0, 56.0]], "symbols": "Te Cu Ga Te Te Cu Ga Te Te Cu Ga Te Te Cu Ga Te Te Cu Ga Te Te Cu Ga Te Te Cu Ga Te Te Cu Ga Te Te Cu Ga Te Te Cu Ga Te Te Cu Ga Te Te Cu Ga Te Te Cu Ga Te Te Cu Ga Te Te Cu Ga Te Te Cu Ga Te Te Cu Ga Te Te Cu Ga Te Te Cu Ga Te Te Cu Ga Te Te Cu Ga Te Te Cu Ga Te O Ba O Ge O O Ge O Ba O O Ba O Ge O O Ge O Ba O O Ba O Ge O O Ge O Ba O O Ba O Ge O O Ge O Ba O O Ba O Ge O O Ge O Ba O O Ba O Ge O O Ge O Ba O O Ba O Ge O O Ge O Ba O O Ba O Ge O O Ge O Ba O O Ba O Ge O O Ge O Ba O O Ba O Ge O O Ge O Ba O O Ba O Ge O O Ge O Ba O O Ba O Ge O O Ge O Ba O", "substrate_atoms": 88, "positions_from_the_learned_potential_A": [[7.25, 2.7, 7.56], [2.1, 3.82, 8.25], [6.86, 0.21, 8.22], [2.34, 6.11, 7.28], [3.66, 2.52, 9.73], [1.43, 6.84, 9.57], [6.1, 3.53, 9.76], [6.24, 6.15, 9.82], [2.49, 6.08, 11.81], [7.34, 0.01, 11.87], [2.46, 3.44, 11.87], [7.3, 2.58, 11.92], [6.1, 6.02, 13.95], [6.12, 3.46, 14.0], [3.67, -0.0, 14.0], [3.7, 2.64, 14.05], [7.37, 2.64, 16.07], [2.46, 3.46, 16.12], [0.0, 0.0, 16.12], [2.43, 6.02, 16.17], [3.65, 2.56, 18.19], [3.67, -0.0, 18.24], [6.12, 3.46, 18.24], [6.16, 6.1, 18.29], [2.49, 6.1, 20.32], [0.0, 0.0, 20.36], [2.46, 3.46, 20.36], [7.32, 2.56, 20.41], [6.1, 6.02, 22.44], [6.12, 3.46, 22.49], [3.67, -0.0, 22.49], [3.7, 2.64, 22.54], [7.41, 2.61, 24.47], [2.44, 3.52, 24.6], [2.54, 13.82, 24.68], [2.43, 6.07, 24.69], [3.73, 2.38, 26.48], [1.39, 6.89, 26.93], [6.08, 3.49, 26.55], [6.21, 6.11, 26.72], [2.36, 5.96, 29.16], [2.74, 13.79, 29.21], [2.15, 3.81, 27.89], [7.37, 2.52, 28.56], [4.82, 9.63, 7.56], [7.01, 10.75, 8.25], [4.43, 7.13, 8.22], [7.25, 13.03, 7.28], [8.57, 9.44, 9.73], [6.34, 13.76, 9.57], [3.67, 10.45, 9.76], [3.81, 13.07, 9.82], [7.4, 13.01, 11.81], [4.91, 6.94, 11.87], [7.37, 10.37, 11.87], [4.88, 9.5, 11.92], [3.68, 12.94, 13.95], [3.7, 10.39, 14.0], [8.58, 6.92, 14.0], [8.62, 9.56, 14.05], [4.95, 9.56, 16.07], [7.37, 10.39, 16.12], [4.91, 6.92, 16.12], [7.35, 12.94, 16.17], [8.56, 9.48, 18.19], [8.58, 6.92, 18.24], [3.7, 10.39, 18.24], [3.73, 13.02, 18.29], [7.4, 13.02, 20.32], [4.91, 6.92, 20.36], [7.37, 10.39, 20.36], [4.89, 9.48, 20.41], [3.68, 12.94, 22.44], [3.7, 10.39, 22.49], [8.58, 6.92, 22.49], [8.62, 9.56, 22.54], [4.9, 9.59, 24.59], [7.4, 10.26, 24.73], [4.92, 6.97, 24.6], [7.41, 12.85, 24.58], [8.39, 9.45, 26.97], [6.21, 13.65, 26.65], [3.49, 10.37, 26.72], [3.77, 12.99, 26.89], [7.62, 13.12, 28.68], [4.38, 7.03, 28.16], [6.87, 10.75, 29.2], [4.61, 9.47, 28.91], [3.96, 11.66, 48.72], [8.56, 12.53, 48.28], [6.17, 13.46, 47.66], [4.68, 12.63, 47.52], [6.54, 10.51, 47.17], [4.65, 11.93, 45.83], [5.75, 10.52, 45.56], [8.92, 12.68, 45.51], [6.51, 13.76, 44.72], [6.75, 10.93, 44.23], [4.95, 0.55, 42.32], [6.03, 10.14, 41.83], [5.35, 12.62, 41.15], [6.83, 13.47, 41.01], [8.06, 12.19, 40.67], [4.41, 0.38, 39.37], [8.84, 12.17, 39.04], [5.65, 10.02, 38.92], [5.02, 12.4, 38.2], [7.84, 11.71, 37.72], [4.2, 11.81, 35.69], [8.61, 12.55, 35.32], [6.27, 13.59, 34.5], [4.82, 12.68, 34.35], [6.72, 10.62, 34.11], [4.87, 11.89, 32.7], [5.96, 10.44, 32.5], [8.85, 12.61, 32.49], [3.98, 0.05, 31.75], [7.0, 10.71, 31.1], [7.01, 8.2, 48.72], [4.27, 9.07, 48.28], [1.88, 10.0, 47.66], [7.73, 9.17, 47.52], [2.25, 7.05, 47.17], [7.7, 8.47, 45.83], [1.46, 7.06, 45.56], [4.63, 9.21, 45.51], [2.22, 10.3, 44.72], [2.46, 7.47, 44.23], [3.14, 10.93, 42.32], [1.74, 6.68, 41.83], [8.39, 9.16, 41.15], [2.54, 10.01, 41.01], [3.77, 8.73, 40.67], [2.6, 10.77, 39.37], [4.55, 8.71, 39.04], [1.36, 6.56, 38.92], [8.06, 8.93, 38.2], [3.55, 8.25, 37.72], [7.16, 8.38, 35.79], [4.37, 9.08, 35.36], [2.06, 10.05, 34.62], [7.87, 9.26, 34.5], [2.17, 7.05, 34.26], [7.75, 8.56, 32.86], [1.5, 7.13, 32.58], [4.8, 9.19, 32.53], [2.47, 10.32, 31.75], [2.64, 7.67, 31.44], [2.72, 4.74, 48.72], [7.32, 5.61, 48.28], [4.93, 6.54, 47.66], [3.44, 5.7, 47.52], [5.29, 3.58, 47.17], [3.41, 5.01, 45.83], [4.51, 3.6, 45.56], [7.68, 5.75, 45.51], [5.27, 6.84, 44.72], [5.51, 4.0, 44.23], [6.19, 7.47, 42.32], [4.79, 3.22, 41.83], [4.1, 5.7, 41.15], [5.59, 6.55, 41.01], [6.82, 5.26, 40.67], [5.65, 7.3, 39.37], [7.59, 5.25, 39.04], [4.41, 3.09, 38.92], [3.77, 5.47, 38.2], [6.6, 4.78, 37.72], [2.82, 4.82, 35.83], [7.28, 5.64, 35.34], [4.94, 6.55, 34.59], [3.41, 5.76, 34.52], [5.11, 3.42, 34.19], [3.3, 5.01, 32.89], [4.41, 3.62, 32.52], [7.67, 5.88, 32.43], [5.25, 6.79, 31.67], [5.57, 4.14, 31.4], [5.77, 1.27, 48.72], [3.03, 2.14, 48.28], [0.64, 3.08, 47.66], [6.49, 2.24, 47.52], [1.0, 0.12, 47.17], [6.46, 1.55, 45.83], [0.22, 0.14, 45.56], [3.39, 2.29, 45.51], [0.98, 3.37, 44.72], [1.22, 0.54, 44.23], [1.9, 4.01, 42.32], [2.99, 13.61, 41.83], [7.15, 2.23, 41.15], [1.3, 3.09, 41.01], [2.53, 1.8, 40.67], [1.36, 3.84, 39.37], [3.3, 1.78, 39.04], [2.6, 13.48, 38.92], [6.82, 2.01, 38.2], [2.31, 1.32, 37.72], [6.07, 1.32, 35.77], [2.89, 2.16, 35.3], [0.59, 3.19, 34.45], [6.47, 2.26, 34.41], [1.11, 0.1, 33.92], [6.44, 1.5, 32.76], [0.15, 0.06, 32.4], [3.26, 2.36, 32.32], [0.87, 3.53, 31.73], [1.09, 0.3, 30.97]], "relaxed_positions_A": [[7.25, 2.7, 7.56], [2.1, 3.82, 8.25], [6.86, 0.21, 8.22], [2.34, 6.11, 7.28], [3.66, 2.52, 9.73], [1.43, 6.84, 9.57], [6.1, 3.53, 9.76], [6.24, 6.15, 9.82], [2.49, 6.08, 11.81], [7.34, 0.01, 11.87], [2.46, 3.44, 11.87], [7.3, 2.58, 11.92], [6.1, 6.02, 13.95], [6.12, 3.46, 14.0], [3.67, 0.0, 14.0], [3.7, 2.64, 14.05], [7.37, 2.64, 16.07], [2.46, 3.46, 16.12], [0.0, 0.0, 16.12], [2.43, 6.02, 16.17], [3.65, 2.56, 18.19], [3.67, 0.0, 18.24], [6.12, 3.46, 18.24], [6.16, 6.1, 18.29], [2.49, 6.1, 20.32], [0.0, 0.0, 20.36], [2.46, 3.46, 20.36], [7.32, 2.56, 20.41], [6.1, 6.02, 22.44], [6.12, 3.46, 22.49], [3.67, 0.0, 22.49], [3.7, 2.64, 22.54], [7.4, 2.61, 24.48], [2.44, 3.5, 24.6], [2.54, 13.81, 24.68], [2.43, 6.06, 24.69], [3.72, 2.37, 26.49], [1.36, 6.91, 26.88], [6.07, 3.5, 26.53], [6.2, 6.11, 26.72], [2.35, 5.97, 29.1], [2.79, 13.84, 29.17], [2.16, 3.77, 27.91], [7.33, 2.52, 28.57], [4.82, 9.63, 7.56], [7.01, 10.75, 8.25], [4.43, 7.13, 8.22], [7.25, 13.03, 7.28], [8.57, 9.44, 9.73], [6.34, 13.76, 9.57], [3.67, 10.45, 9.76], [3.81, 13.07, 9.82], [7.4, 13.01, 11.81], [4.91, 6.94, 11.87], [7.37, 10.37, 11.87], [4.88, 9.5, 11.92], [3.68, 12.94, 13.95], [3.7, 10.39, 14.0], [8.58, 6.92, 14.0], [8.62, 9.56, 14.05], [4.95, 9.56, 16.07], [7.37, 10.39, 16.12], [4.91, 6.92, 16.12], [7.35, 12.94, 16.17], [8.56, 9.48, 18.19], [8.58, 6.92, 18.24], [3.7, 10.39, 18.24], [3.73, 13.02, 18.29], [7.4, 13.02, 20.32], [4.91, 6.92, 20.36], [7.37, 10.39, 20.36], [4.89, 9.48, 20.41], [3.68, 12.94, 22.44], [3.7, 10.39, 22.49], [8.58, 6.92, 22.49], [8.62, 9.56, 22.54], [4.9, 9.59, 24.59], [7.39, 10.27, 24.73], [4.91, 6.97, 24.57], [7.42, 12.85, 24.57], [8.38, 9.46, 26.99], [6.22, 13.64, 26.63], [3.49, 10.36, 26.7], [3.8, 12.98, 26.9], [7.64, 13.13, 28.68], [4.39, 7.03, 28.17], [6.87, 10.76, 29.2], [4.61, 9.47, 28.92], [3.99, 11.66, 48.71], [8.59, 12.53, 48.27], [6.2, 13.46, 47.65], [4.71, 12.63, 47.51], [6.56, 10.51, 47.17], [4.68, 11.93, 45.83], [5.78, 10.52, 45.55], [8.94, 12.68, 45.51], [6.54, 13.76, 44.71], [6.78, 10.93, 44.22], [4.98, 0.55, 42.32], [6.06, 10.14, 41.82], [5.37, 12.62, 41.14], [6.86, 13.47, 41.0], [8.09, 12.19, 40.66], [4.43, 0.38, 39.36], [8.86, 12.17, 39.03], [5.68, 10.02, 38.91], [5.04, 12.39, 38.19], [7.87, 11.71, 37.71], [4.22, 11.82, 35.71], [8.62, 12.56, 35.3], [6.28, 13.6, 34.52], [4.83, 12.69, 34.36], [6.73, 10.63, 34.12], [4.86, 11.89, 32.72], [5.96, 10.45, 32.5], [8.87, 12.62, 32.51], [3.98, 0.05, 31.74], [7.0, 10.73, 31.12], [7.04, 8.2, 48.71], [4.3, 9.07, 48.27], [1.91, 10.0, 47.65], [7.75, 9.17, 47.51], [2.27, 7.04, 47.17], [7.73, 8.47, 45.83], [1.49, 7.06, 45.55], [4.65, 9.21, 45.51], [2.25, 10.3, 44.71], [2.49, 7.47, 44.22], [3.17, 10.93, 42.32], [1.77, 6.68, 41.82], [8.42, 9.16, 41.14], [2.57, 10.01, 41.0], [3.8, 8.73, 40.66], [2.63, 10.77, 39.36], [4.57, 8.71, 39.03], [1.39, 6.55, 38.91], [8.09, 8.93, 38.19], [3.58, 8.25, 37.71], [7.15, 8.4, 35.8], [4.39, 9.09, 35.34], [2.06, 10.06, 34.66], [7.88, 9.28, 34.52], [2.17, 7.06, 34.29], [7.76, 8.57, 32.88], [1.51, 7.14, 32.6], [4.81, 9.19, 32.56], [2.46, 10.31, 31.74], [2.66, 7.67, 31.48], [2.75, 4.74, 48.71], [7.34, 5.61, 48.27], [4.96, 6.54, 47.65], [3.46, 5.7, 47.51], [5.32, 3.58, 47.17], [3.44, 5.01, 45.83], [4.54, 3.6, 45.55], [7.7, 5.75, 45.51], [5.3, 6.83, 44.71], [5.54, 4.0, 44.22], [6.22, 7.47, 42.32], [4.82, 3.22, 41.82], [4.13, 5.69, 41.14], [5.62, 6.55, 41.0], [6.84, 5.26, 40.66], [5.68, 7.3, 39.36], [7.62, 5.25, 39.03], [4.44, 3.09, 38.91], [3.8, 5.47, 38.19], [6.63, 4.78, 37.71], [2.81, 4.82, 35.86], [7.28, 5.65, 35.32], [4.94, 6.56, 34.65], [3.41, 5.77, 34.55], [5.11, 3.42, 34.21], [3.3, 5.02, 32.92], [4.42, 3.63, 32.54], [7.67, 5.89, 32.47], [5.24, 6.8, 31.64], [5.57, 4.16, 31.43], [5.79, 1.27, 48.71], [3.05, 2.14, 48.27], [0.67, 3.08, 47.65], [6.51, 2.24, 47.51], [1.03, 0.12, 47.17], [6.48, 1.54, 45.83], [0.25, 0.14, 45.55], [3.41, 2.29, 45.51], [1.01, 3.37, 44.71], [1.25, 0.54, 44.22], [1.93, 4.01, 42.32], [3.01, 13.6, 41.82], [7.18, 2.23, 41.14], [1.33, 3.09, 41.0], [2.55, 1.8, 40.66], [1.39, 3.84, 39.36], [3.33, 1.78, 39.03], [2.63, 13.48, 38.91], [6.85, 2.01, 38.19], [2.34, 1.32, 37.71], [6.1, 1.32, 35.79], [2.87, 2.17, 35.28], [0.59, 3.2, 34.45], [6.48, 2.27, 34.41], [1.11, 0.11, 33.94], [6.44, 1.5, 32.77], [0.16, 0.07, 32.4], [3.26, 2.37, 32.34], [0.87, 3.54, 31.74], [1.11, 0.33, 30.99]], "largest_force_eV_per_A": 0.042}, "notes_on_the_results": {"warnings": ["The slab of BaGeO₃ carries a field, by which its levels are put 0.16 eV lower at the interface than in its middle. The values are less sure for that."]}, "run_times": ["structure search with the learned potential PET-MAD and D3 (208 atoms): 359 s on 16 vCPUs (Intel Xeon).", "r²SCAN+rVV10 potentials and edges of a bulk crystal in our DFT code, 2 runs (8 to 20 atoms): 8 to 19 s each on 16 vCPUs (AMD EPYC).", "HSE06 band edges of a bulk crystal in our DFT code (8 atoms): 24 s on 16 vCPUs (Intel Xeon).", "HSE06 band edges of a bulk crystal in our DFT code (20 atoms): 12 s on 60 vCPUs (AMD EPYC).", "r²SCAN+rVV10 relaxation of a slab in our DFT code, 3 runs (88 to 208 atoms): 98 to 1,162 s each on 16 vCPUs (AMD EPYC, Intel Xeon).", "r²SCAN+rVV10 single point of a slab in our DFT code, 3 runs (88 to 208 atoms): 84 to 708 s each on 16 vCPUs (AMD EPYC)."]}